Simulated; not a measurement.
{"material": "Pnnm Pd₂B(010) on I-42d ZnGeAs₂(110)", "family": "metals on semiconductors and insulators", "design": {"substrate": "ZnGeAs2", "film": "Pd2B", "fit": 1}, "method": "One abrupt interface between two stoichiometric slabs in vacuum, at 0 K, with the film strained to the substrate. Indices are on the axes of each space group's standard setting. Each crystal was relaxed beforehand in r²SCAN+rVV10 in VASP. The learned potential PET-MAD ranked its faces and endings, and with D3 chose the arrangement, and but for magnetic metals and some other magnets set the film's thinning and inner displacements and each slab's far face, which DFT holds as they are. r²SCAN+rVV10 in our DFT code (PAW, 480 eV, dipole correction) relaxed up to 6 Å on each side of the interface, and the same atoms of each slab alone, for up to three pairs of endings. The values are those of the pair with the highest work of separation less the cost of its two cuts, which is the potential's less what the bare slabs gain in DFT. Band edges are those of the unstrained bulk crystals in HSE06, plus any spin–orbit shift from r²SCAN in VASP, lined up by the atoms' potentials in each slab's middle, and followed to the interface along any field there.", "check_against_measurements": {"summary": "The barriers were compared with published measurements on 249 pairs, whatever face was measured and with a pair's two barriers related by its measured gap, and were 0.45 eV off for electrons and 0.53 for holes (root mean square), with the largest misses on wide gaps. Their differences between two substrates under one metal beat predicting none, though for electrons only narrowly without the gaps of over 5 eV, but those between two metals on one substrate didn't: they were 0.44 eV off against 0.38, though 70% of those measured at 0.2 eV or more had the right sign. The works were compared with those of 62 pairs, mostly from liquid drops on ceramics or glass and then raised by 28% (the median by which the solid metals' calculated surface energies exceed their liquids' measured surface tensions), and were 0.76 J/m² too high on average, most of all on nitrides, SiC and diamond, and their differences were worse than predicting none (1.04 against 0.54 J/m²). The dipole is unchecked. Where two metals' barriers were calculated to differ by 0.65 eV or more, the measured difference was typically a third of that, so a ranking of metals is the calculation's, and may not hold in real contacts. The 25 electron barriers that were calculated at 0.6 eV or less, with 1.5 eV or more for holes, were 0.5 eV too low on average. About a fifth of the library was added after this comparison: most of its magnets, ordered alloys and semimetals, every crystal of over 24 atoms, and those with Pr, Nd or a noble gas. Eleven electron barriers with those metals, seven of them Cr's, were then 0.77 eV off, or 0.43 without Cr on BN, which was 2.2 eV too low. Three more were stopped unfinished.", "properties": {"electron barrier": {"bar": "missed, with an error in a change of substrate of 0.63 eV, against a bar of 0.40 and 1.31 for predicting no change", "least_change_taken_as_resolved": "0.65 eV"}, "hole barrier": {"bar": "missed, with an error in a change of substrate of 0.80 eV, against a bar of 0.40 and 1.71 for predicting no change", "least_change_taken_as_resolved": "0.8 eV"}}, "failed": {"a barrier's change between two metals on one substrate": "an error of 0.44 eV, against a bar of 0.40 and 0.38 for predicting no change", "work of separation": "an error in a change of 1.04 J/m², against a bar of 0.45 and 0.54 for predicting no change"}}, "known_limit": "Against measurements of liquid metals on crystals with a gap, this method's works of separation did worse than predicting no change. They are those of ideal, clean faces, and can be many times the measured ones, above all on diamond, SiC and nitrides. Our DFT code often warns that a k-mesh, which is shifted off Γ, lacks the crystal's symmetry. For 107 bulk crystals with that warning, the HSE06 gaps were within 0.1 eV of VASP's. Its effect on the slabs is untested.", "warnings": ["Nothing tests how far the two crystals would react in time, or whether this interface could be grown. Other faces, endings or oxygen contents can give very different values."], "caution": "Some of these results are doubtful; see the notes after them.", "substrate": {"formula": "ZnGeAs2", "space_group": "I-42d", "lattice_lengths_A": [5.655, 5.655, 11.166], "face": "(110)", "cells_in_the_ending": 1, "outer_planes_before_relaxing": "ZnGeAs₂, ZnGeAs₂ at 2.0 Å", "on_the_relaxed_bare_face": "each element's outermost atom lies at a depth of 0.0 Å for As, 0.8 Å for Zn and 0.8 Å for Ge", "hse06_gap_eV": 1.02, "r2scan_rvv10_gap_without_spin_orbit_coupling_eV": 0.65, "spin_orbit_coupling_included": true, "bare_ionisation_energy_eV": 5.14, "bare_electron_affinity_eV": 4.12}, "film": {"formula": "Pd2B", "space_group": "Pnnm", "lattice_lengths_A": [4.702, 5.133, 3.137], "face": "(010)", "cells_in_the_ending": 1, "outer_planes_before_relaxing": "Pd, B at 0.8 Å, Pd at 1.6 Å, Pd at 2.6 Å", "on_the_relaxed_bare_face": "each element's outermost atom lies at a depth of 0.0 Å for Pd and 0.6 Å for B", "note": "The lattice lengths are the unstrained crystal's, and the bare levels the strained film's.", "bare_work_function_eV": 4.6}, "fit": "6 cells of Pd₂B(010) on 2 of ZnGeAs₂(110), with [102] along [1-10], in 89.3 Å² and 186 atoms; the film is strained by +3.7% and −2.7% in the plane and +0.2% along its normal", "values": {"electron_barrier_eV": 0.58, "hole_barrier_eV": 0.44, "work_of_separation_J_per_m2": 1.7, "shortest_distance_across_A": 2.09, "interface_dipole_eV": -0.11}, "standard_errors": {}, "definitions": {"electron_barrier_eV": "The substrate's conduction edge less the Fermi level.", "hole_barrier_eV": "The Fermi level less the substrate's valence edge.", "work_of_separation_J_per_m2": "The energy to part the interface into two relaxed slabs, with the film still strained.", "shortest_distance_across_A": "The shortest distance between an atom of the substrate and one of the film.", "interface_dipole_eV": "How far joining raises the film's levels against the substrate's, from where a common vacuum level puts them."}, "search": ["the learned potential PET-MAD, with D3's dispersion, relaxed 32 placings, and has a work of separation of 1.76 J/m² for this one", "ZnGeAs₂ ends, before relaxing and in one cell of its face, in ZnGeAs₂, ZnGeAs₂ at 2.0 Å", "Pd₂B ends, before relaxing and in one cell of its face, in Pd, B at 0.8 Å, Pd at 1.6 Å, Pd at 2.6 Å"], "other_endings": [], "bonding": "shortest distance across 2.09 Å (B–Ge, the film's atom first); contacts within 1.17 times their covalent radii and 0.7 Å of both atoms' shortest: B–Ge 1.1 per nm² at 2.09 Å, B–As 3.4 per nm² at 2.10–2.13 Å, B–Zn 1.1 per nm² at 2.25 Å, Pd–Ge 4.5 per nm² at 2.45–2.62 Å, Pd–As 9.0 per nm² at 2.45–2.75 Å, Pd–Zn 6.7 per nm² at 2.46–2.83 Å", "structure": {"cell_A": [[4.657, 6.502, 0.0], [-9.078, 6.502, 0.0], [0.0, 0.0, 50.4]], "symbols": "As Zn Ge As As Zn Ge As As Zn Ge As As Zn Ge As As Zn Ge As As Zn Ge As As Zn Ge As As Zn Ge As As Zn Ge As As Zn Ge As As Zn Ge As As Zn Ge As As Zn Ge As As Zn Ge As As Zn Ge As As Zn Ge As As Zn Ge As As Zn Ge As As Zn Ge As As Zn Ge As As Zn Ge As As Zn Ge As As Zn Ge As As Zn Ge As Pd B Pd Pd B Pd Pd B Pd Pd B Pd Pd B Pd Pd B Pd Pd B Pd Pd B Pd Pd B Pd Pd B Pd Pd B Pd Pd B Pd Pd B Pd Pd B Pd Pd B Pd Pd B Pd Pd B Pd Pd B Pd Pd B Pd Pd B Pd Pd B Pd Pd B Pd Pd B Pd Pd B Pd Pd B Pd Pd B Pd Pd B Pd Pd B Pd Pd B Pd Pd B Pd", "substrate_atoms": 96, "positions_from_the_learned_potential_A": [[1.35, 3.98, 7.47], [-0.75, 3.07, 8.24], [-5.36, 6.15, 8.26], [-3.23, 7.16, 7.7], [-6.75, 7.35, 9.81], [2.26, 3.31, 9.69], [-9.04, 6.49, 9.8], [-4.47, 10.55, 9.84], [-3.32, 7.3, 11.82], [-5.63, 6.5, 11.83], [-1.12, 3.24, 11.82], [1.19, 4.05, 11.8], [-4.45, 10.56, 13.82], [-9.08, 6.5, 13.82], [-6.75, 9.75, 13.82], [-6.78, 7.32, 13.82], [1.2, 4.07, 15.82], [-1.11, 3.25, 15.82], [-5.64, 6.5, 15.82], [-3.35, 7.31, 15.82], [-6.78, 7.31, 17.81], [2.33, 3.25, 17.82], [-9.08, 6.5, 17.82], [-4.45, 10.57, 17.82], [-3.34, 7.32, 19.81], [1.22, 6.5, 19.82], [-1.11, 3.25, 19.82], [1.19, 4.06, 19.82], [-4.45, 10.56, 21.81], [0.0, 0.0, 21.82], [2.33, 3.25, 21.82], [-6.78, 7.32, 21.82], [1.2, 4.07, 23.81], [-1.11, 3.25, 23.82], [-5.64, 6.5, 23.82], [-3.35, 7.31, 23.82], [-6.79, 7.32, 25.8], [-6.66, 9.74, 25.73], [-0.02, 0.02, 25.88], [-4.39, 10.59, 25.87], [-3.38, 7.33, 27.72], [1.19, 6.46, 27.87], [-1.04, 3.25, 27.6], [1.25, 4.03, 27.66], [-4.19, 10.25, 30.28], [-0.6, 1.28, 30.36], [1.79, 3.14, 29.84], [-6.56, 7.3, 29.81], [-5.52, 3.98, 7.47], [-2.96, 9.57, 8.24], [1.51, 6.15, 8.26], [3.64, 7.16, 7.7], [0.11, 7.35, 9.81], [-4.6, 3.31, 9.69], [-2.17, 6.49, 9.8], [-2.26, 4.05, 9.84], [3.54, 7.3, 11.82], [1.24, 6.5, 11.83], [-3.33, 9.74, 11.82], [-1.02, 10.55, 11.8], [-2.24, 4.06, 13.82], [-2.21, 6.5, 13.82], [-4.54, 3.25, 13.82], [0.09, 7.32, 13.82], [-5.67, 4.07, 15.82], [-3.32, 9.75, 15.82], [1.22, 6.5, 15.82], [3.52, 7.31, 15.82], [0.09, 7.31, 17.81], [-4.54, 3.25, 17.82], [-2.21, 6.5, 17.82], [-2.24, 4.07, 17.82], [-1.13, 0.81, 19.81], [-5.64, 6.5, 19.82], [-3.32, 9.75, 19.82], [-1.02, 10.56, 19.82], [-2.24, 4.06, 21.81], [-2.21, 6.5, 21.82], [-4.54, 3.25, 21.82], [0.09, 7.32, 21.82], [-5.67, 4.07, 23.81], [-3.32, 9.75, 23.82], [1.22, 6.5, 23.82], [3.52, 7.31, 23.82], [0.11, 7.31, 25.84], [0.11, 9.73, 25.8], [-2.19, 6.52, 25.77], [-2.29, 4.09, 25.74], [-1.15, 0.85, 27.93], [-5.63, 6.41, 27.71], [-3.33, 9.77, 27.92], [-1.0, 10.5, 27.86], [-1.95, 4.16, 29.65], [-2.38, 6.52, 29.72], [-0.25, 9.93, 30.1], [0.35, 7.07, 30.14], [2.15, 6.94, 42.93], [-2.08, 4.26, 42.29], [-3.24, 2.65, 41.5], [-0.97, 1.03, 40.5], [1.78, 8.06, 39.72], [-1.7, 3.15, 38.9], [2.16, 6.95, 37.97], [-2.07, 4.26, 37.16], [-3.23, 2.66, 36.39], [-0.94, 1.03, 35.43], [1.79, 8.03, 34.67], [-1.68, 3.12, 33.9], [2.1, 6.89, 32.93], [-1.98, 4.23, 32.19], [-2.9, 2.55, 31.23], [-2.39, 10.19, 42.93], [-6.62, 7.51, 42.29], [-7.78, 5.9, 41.5], [-5.51, 4.28, 40.5], [-2.76, 11.32, 39.72], [-6.24, 6.4, 38.9], [-2.38, 10.2, 37.97], [-6.61, 7.51, 37.16], [-7.77, 5.9, 36.4], [-5.48, 4.3, 35.41], [-2.76, 11.28, 34.67], [-6.23, 6.31, 33.75], [-2.51, 10.18, 32.9], [-6.55, 7.33, 31.94], [-8.03, 5.85, 31.26], [-0.91, 5.86, 42.93], [-0.49, 9.68, 42.29], [-1.65, 8.07, 41.5], [0.62, 6.45, 40.5], [-1.28, 6.98, 39.72], [-0.11, 8.57, 38.9], [-0.91, 5.86, 37.97], [-0.48, 9.68, 37.16], [-1.65, 8.1, 36.36], [0.58, 6.47, 35.42], [-1.3, 7.07, 34.58], [-0.06, 8.61, 33.78], [-0.89, 5.82, 32.91], [-0.62, 9.93, 32.17], [-1.61, 8.12, 31.42], [-5.45, 9.11, 42.93], [4.05, 6.43, 42.29], [2.89, 4.82, 41.5], [-3.92, 9.7, 40.5], [-5.82, 10.23, 39.72], [-4.65, 11.82, 38.9], [-5.45, 9.11, 37.97], [4.06, 6.43, 37.16], [2.87, 4.84, 36.34], [-3.95, 9.68, 35.42], [-5.85, 10.21, 34.57], [-4.67, 11.81, 33.87], [-5.47, 8.97, 32.89], [3.97, 6.49, 32.21], [2.85, 4.85, 31.29], [-3.98, 4.77, 42.93], [-3.55, 8.6, 42.29], [-4.71, 6.99, 41.5], [-2.44, 5.37, 40.5], [-4.35, 5.9, 39.72], [-3.18, 7.48, 38.9], [-3.97, 4.78, 37.97], [-3.55, 8.6, 37.16], [-4.71, 6.99, 36.37], [-2.43, 5.42, 35.44], [-4.32, 5.93, 34.6], [-3.17, 7.48, 33.75], [-3.86, 4.73, 32.9], [-3.65, 8.76, 31.64], [-4.5, 6.92, 31.31], [0.56, 1.52, 42.93], [0.99, 5.35, 42.29], [-0.17, 3.74, 41.5], [-6.98, 8.62, 40.5], [0.19, 2.65, 39.72], [1.36, 4.23, 38.9], [0.57, 1.53, 37.97], [0.99, 5.35, 37.16], [-0.16, 3.75, 36.38], [-6.97, 8.59, 35.4], [0.24, 2.66, 34.61], [1.36, 4.22, 33.76], [0.65, 1.48, 32.89], [0.85, 5.69, 31.64], [-0.1, 3.74, 31.32]], "relaxed_positions_A": [[1.35, 3.98, 7.47], [-0.75, 3.07, 8.24], [-5.36, 6.15, 8.26], [-3.23, 7.16, 7.7], [-6.75, 7.35, 9.81], [2.26, 3.31, 9.69], [-9.04, 6.49, 9.8], [-4.47, 10.55, 9.84], [-3.32, 7.3, 11.82], [-5.63, 6.5, 11.83], [-1.12, 3.24, 11.82], [1.19, 4.05, 11.8], [-4.45, 10.56, 13.82], [-9.08, 6.5, 13.82], [-6.75, 9.75, 13.82], [-6.78, 7.32, 13.82], [1.2, 4.07, 15.82], [-1.11, 3.25, 15.82], [-5.64, 6.5, 15.82], [-3.35, 7.31, 15.82], [-6.78, 7.31, 17.81], [2.33, 3.25, 17.82], [-9.08, 6.5, 17.82], [-4.45, 10.57, 17.82], [-3.34, 7.32, 19.81], [1.22, 6.5, 19.82], [-1.11, 3.25, 19.82], [1.19, 4.06, 19.82], [-4.45, 10.56, 21.81], [0.0, 0.0, 21.82], [2.33, 3.25, 21.82], [-6.78, 7.32, 21.82], [1.2, 4.07, 23.81], [-1.11, 3.25, 23.82], [-5.64, 6.5, 23.82], [-3.35, 7.31, 23.82], [-6.79, 7.3, 25.81], [-6.65, 9.73, 25.73], [-0.03, 0.01, 25.88], [-4.39, 10.59, 25.87], [-3.39, 7.32, 27.71], [1.19, 6.45, 27.88], [-1.02, 3.27, 27.61], [1.28, 4.03, 27.67], [-4.28, 10.25, 30.21], [-0.52, 1.31, 30.34], [1.9, 3.11, 29.84], [-6.5, 7.25, 29.83], [-5.52, 3.98, 7.47], [-2.96, 9.57, 8.24], [1.51, 6.15, 8.26], [3.64, 7.16, 7.7], [0.11, 7.35, 9.81], [-4.6, 3.31, 9.69], [-2.17, 6.49, 9.8], [-2.26, 4.05, 9.84], [3.54, 7.3, 11.82], [1.24, 6.5, 11.83], [-3.33, 9.74, 11.82], [-1.02, 10.55, 11.8], [-2.24, 4.06, 13.82], [-2.21, 6.5, 13.82], [-4.54, 3.25, 13.82], [0.09, 7.32, 13.82], [-5.67, 4.07, 15.82], [-3.32, 9.75, 15.82], [1.22, 6.5, 15.82], [3.52, 7.31, 15.82], [0.09, 7.31, 17.81], [-4.54, 3.25, 17.82], [-2.21, 6.5, 17.82], [-2.24, 4.07, 17.82], [-1.13, 0.81, 19.81], [-5.64, 6.5, 19.82], [-3.32, 9.75, 19.82], [-1.02, 10.56, 19.82], [-2.24, 4.06, 21.81], [-2.21, 6.5, 21.82], [-4.54, 3.25, 21.82], [0.09, 7.32, 21.82], [-5.67, 4.07, 23.81], [-3.32, 9.75, 23.82], [1.22, 6.5, 23.82], [3.52, 7.31, 23.82], [0.11, 7.3, 25.84], [0.11, 9.72, 25.81], [-2.19, 6.52, 25.78], [-2.29, 4.09, 25.74], [-1.15, 0.87, 27.92], [-5.63, 6.36, 27.71], [-3.35, 9.76, 27.92], [-1.0, 10.44, 27.87], [-1.89, 4.19, 29.68], [-2.48, 6.51, 29.76], [-0.22, 9.7, 30.07], [0.26, 7.07, 30.12], [2.15, 6.96, 42.98], [-2.08, 4.28, 42.34], [-3.24, 2.67, 41.54], [-0.98, 1.05, 40.54], [1.78, 8.08, 39.77], [-1.71, 3.16, 38.95], [2.15, 6.96, 38.01], [-2.08, 4.28, 37.2], [-3.25, 2.69, 36.41], [-0.96, 1.05, 35.48], [1.76, 8.08, 34.69], [-1.66, 3.13, 33.9], [2.1, 6.92, 32.98], [-1.93, 4.18, 32.15], [-2.82, 2.53, 31.22], [-2.39, 10.21, 42.98], [-6.62, 7.53, 42.34], [-7.78, 5.92, 41.54], [-5.51, 4.3, 40.54], [-2.76, 11.33, 39.77], [-6.25, 6.41, 38.95], [-2.39, 10.21, 38.01], [-6.62, 7.53, 37.2], [-7.77, 5.93, 36.42], [-5.51, 4.31, 35.45], [-2.79, 11.33, 34.67], [-6.24, 6.32, 33.76], [-2.49, 10.19, 32.94], [-6.58, 7.32, 31.96], [-8.07, 5.86, 31.24], [-0.92, 5.87, 42.98], [-0.49, 9.69, 42.34], [-1.65, 8.08, 41.54], [0.62, 6.46, 40.54], [-1.29, 6.99, 39.77], [-0.12, 8.58, 38.95], [-0.91, 5.88, 38.01], [-0.49, 9.69, 37.2], [-1.67, 8.12, 36.38], [0.57, 6.5, 35.46], [-1.31, 7.06, 34.6], [-0.09, 8.6, 33.78], [-0.92, 5.82, 32.93], [-0.62, 9.9, 32.12], [-1.72, 8.09, 31.48], [-5.46, 9.12, 42.98], [4.05, 6.44, 42.34], [2.89, 4.83, 41.54], [-3.92, 9.71, 40.54], [-5.83, 10.24, 39.77], [-4.66, 11.83, 38.95], [-5.45, 9.13, 38.01], [4.05, 6.44, 37.2], [2.87, 4.86, 36.37], [-3.96, 9.73, 35.47], [-5.86, 10.23, 34.6], [-4.7, 11.81, 33.84], [-5.5, 9.01, 32.93], [3.95, 6.54, 32.19], [2.78, 4.93, 31.28], [-3.98, 4.79, 42.98], [-3.56, 8.61, 42.34], [-4.72, 7.0, 41.54], [-2.45, 5.38, 40.54], [-4.35, 5.91, 39.77], [-3.18, 7.5, 38.95], [-3.98, 4.79, 38.01], [-3.56, 8.61, 37.2], [-4.72, 7.02, 36.37], [-2.45, 5.43, 35.47], [-4.33, 5.9, 34.6], [-3.21, 7.5, 33.8], [-3.85, 4.68, 32.91], [-3.72, 8.84, 31.66], [-4.5, 6.93, 31.44], [0.55, 1.54, 42.98], [0.98, 5.36, 42.34], [-0.18, 3.75, 41.54], [-6.99, 8.63, 40.54], [0.19, 2.66, 39.77], [1.36, 4.25, 38.95], [0.56, 1.54, 38.01], [0.98, 5.36, 37.2], [-0.17, 3.77, 36.4], [-6.98, 8.64, 35.46], [0.24, 2.65, 34.64], [1.35, 4.22, 33.78], [0.64, 1.47, 32.92], [0.83, 5.79, 31.71], [0.0, 3.8, 31.31]], "largest_force_eV_per_A": 0.04}, "notes_on_the_results": {"warnings": ["The joined cell has rearranged, moving an atom of Zn in ZnGeAs₂ by 1.5 Å, and another search could end elsewhere.", "The crystals have begun to react or mix, and the values include that. These atoms have lost at least half of their shortest bonds to their own crystal, and are bonded to the other: 1 Zn of ZnGeAs₂ (from As to B)."]}, "run_times": ["structure search with the learned potential PET-MAD and D3 (186 atoms): 448 s on 16 vCPUs (AMD EPYC).", "r²SCAN+rVV10 potentials and edges of a bulk crystal in our DFT code (8 atoms): 7 s on 16 vCPUs (Intel Xeon).", "HSE06 band edges of a bulk crystal in our DFT code (8 atoms): 28 s on 16 vCPUs (Intel Xeon).", "r²SCAN+rVV10 relaxation of a slab in our DFT code, 3 runs (90 to 186 atoms): 102 to 896 s each on 16 vCPUs (AMD EPYC, Intel Xeon).", "r²SCAN+rVV10 single point of a slab in our DFT code (186 atoms): 694 s on 60 vCPUs (Intel Xeon).", "r²SCAN+rVV10 single point of a slab in our DFT code, 2 runs (90 to 96 atoms): 128 to 295 s each on 16 vCPUs (AMD EPYC, Intel Xeon)."]}